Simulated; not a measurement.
{"material": "P2₁/c MoO₂(010) on Cmcm Ca₃VN₃(010)", "family": "metals on semiconductors and insulators", "design": {"substrate": "Ca3VN3", "film": "MoO2", "fit": 1}, "method": "One abrupt interface between two stoichiometric slabs in vacuum, at 0 K, with the film strained to the substrate. Indices are on the axes of each space group's standard setting. Each crystal was relaxed beforehand in r²SCAN+rVV10 in VASP. The learned potential PET-MAD ranked its faces and endings, and with D3 chose the arrangement, and but for magnetic metals and some other magnets set the film's thinning and inner displacements and each slab's far face, which DFT holds as they are. r²SCAN+rVV10 in our DFT code (PAW, 480 eV, dipole correction) relaxed up to 6 Å on each side of the interface, and the same atoms of each slab alone, for up to three pairs of endings. The values are those of the pair with the highest work of separation less the cost of its two cuts, which is the potential's less what the bare slabs gain in DFT. Band edges are those of the unstrained bulk crystals in HSE06, plus any spin–orbit shift from r²SCAN in VASP, lined up by the atoms' potentials in each slab's middle, and followed to the interface along any field there.", "check_against_measurements": {"summary": "The barriers were compared with published measurements on 249 pairs, whatever face was measured and with a pair's two barriers related by its measured gap, and were 0.45 eV off for electrons and 0.53 for holes (root mean square), with the largest misses on wide gaps. Their differences between two substrates under one metal beat predicting none, though for electrons only narrowly without the gaps of over 5 eV, but those between two metals on one substrate didn't: they were 0.44 eV off against 0.38, though 70% of those measured at 0.2 eV or more had the right sign. The works were compared with those of 62 pairs, mostly from liquid drops on ceramics or glass and then raised by 28% (the median by which the solid metals' calculated surface energies exceed their liquids' measured surface tensions), and were 0.76 J/m² too high on average, most of all on nitrides, SiC and diamond, and their differences were worse than predicting none (1.04 against 0.54 J/m²). The dipole is unchecked. Where two metals' barriers were calculated to differ by 0.65 eV or more, the measured difference was typically a third of that, so a ranking of metals is the calculation's, and may not hold in real contacts. The 25 electron barriers that were calculated at 0.6 eV or less, with 1.5 eV or more for holes, were 0.5 eV too low on average. About a fifth of the library was added after this comparison: most of its magnets, ordered alloys and semimetals, every crystal of over 24 atoms, and those with Pr, Nd or a noble gas. Eleven electron barriers with those metals, seven of them Cr's, were then 0.77 eV off, or 0.43 without Cr on BN, which was 2.2 eV too low. Three more were stopped unfinished.", "properties": {"electron barrier": {"bar": "missed, with an error in a change of substrate of 0.63 eV, against a bar of 0.40 and 1.31 for predicting no change", "least_change_taken_as_resolved": "0.65 eV"}, "hole barrier": {"bar": "missed, with an error in a change of substrate of 0.80 eV, against a bar of 0.40 and 1.71 for predicting no change", "least_change_taken_as_resolved": "0.8 eV"}}, "failed": {"a barrier's change between two metals on one substrate": "an error of 0.44 eV, against a bar of 0.40 and 0.38 for predicting no change", "work of separation": "an error in a change of 1.04 J/m², against a bar of 0.45 and 0.54 for predicting no change"}}, "known_limit": "Against measurements of liquid metals on crystals with a gap, this method's works of separation did worse than predicting no change. They are those of ideal, clean faces, and can be many times the measured ones, above all on diamond, SiC and nitrides.", "warnings": ["MoO₂ is taken to have no magnetic order, and so has no spin here, whether or not r²SCAN would give it a moment.", "Nothing tests how far the two crystals would react in time, or whether this interface could be grown. Other faces, endings or oxygen contents can give very different values."], "caution": "Some of these results are doubtful; see the notes after them.", "substrate": {"formula": "Ca3VN3", "space_group": "Cmcm", "lattice_lengths_A": [8.495, 10.317, 5.046], "face": "(010)", "cells_in_the_ending": 1, "outer_planes_before_relaxing": "Ca₃N₃, V at 0.9 Å, V at 2.0 Å, Ca₃N₃ at 2.8 Å", "on_the_relaxed_bare_face": "each element's outermost atom lies at a depth of 0.0 Å for Ca, 0.3 Å for N and 1.0 Å for V", "hse06_gap_eV": 1.91, "r2scan_rvv10_gap_without_spin_orbit_coupling_eV": 1.05, "spin_orbit_coupling_included": false, "bare_ionisation_energy_eV": 2.88, "bare_electron_affinity_eV": 0.97}, "film": {"formula": "MoO2", "space_group": "P2_1/c", "lattice_lengths_A": [5.534, 4.865, 5.636], "face": "(010)", "cells_in_the_ending": 1, "outer_planes_before_relaxing": "O₂, Mo₂ at 1.1 Å, O₂ at 2.1 Å, O₂ at 2.5 Å", "on_the_relaxed_bare_face": "each element's outermost atom lies at a depth of 0.0 Å for O and 1.2 Å for Mo", "note": "The lattice lengths are the unstrained crystal's, and the bare levels the strained film's.", "bare_work_function_eV": 4.73}, "fit": "3 cells of MoO₂(010) on 2 of Ca₃VN₃(010), with [10-1] along [101], in 85.7 Å² and 230 atoms; the film is strained by +3.9% and +2.0% in the plane and −3.6% along its normal", "values": {"electron_barrier_eV": 1.44, "hole_barrier_eV": 0.47, "work_of_separation_J_per_m2": 1.16, "shortest_distance_across_A": 2.29, "interface_dipole_eV": 2.32}, "standard_errors": {"electron_barrier_eV": 0.2, "hole_barrier_eV": 0.2, "interface_dipole_eV": 0.2}, "definitions": {"electron_barrier_eV": "The substrate's conduction edge less the Fermi level.", "hole_barrier_eV": "The Fermi level less the substrate's valence edge.", "work_of_separation_J_per_m2": "The energy to part the interface into two relaxed slabs, with the film still strained.", "shortest_distance_across_A": "The shortest distance between an atom of the substrate and one of the film.", "interface_dipole_eV": "How far joining raises the film's levels against the substrate's, from where a common vacuum level puts them.", "standard_errors": "Rough allowances for tied endings, a field in a slab, charge in r²SCAN's bands or a semimetal's gap on the k-mesh. They aren't statistical, and leave out the method's own error."}, "search": ["the learned potential PET-MAD, with D3's dispersion, relaxed 32 placings, and has a work of separation of 1.24 J/m² for this one", "Ca₃VN₃ ends, before relaxing and in one cell of its face, in Ca₃N₃, V at 0.9 Å, V at 2.0 Å, Ca₃N₃ at 2.8 Å", "MoO₂ ends, before relaxing and in one cell of its face, in O₂, Mo₂ at 1.1 Å, O₂ at 2.1 Å, O₂ at 2.5 Å"], "other_endings": [], "bonding": "shortest distance across 2.29 Å (O–Ca, the film's atom first); contacts within 1.17 times their covalent radii and 0.7 Å of both atoms' shortest: O–Ca 9.3 per nm² at 2.29–2.64 Å", "structure": {"cell_A": [[5.046, 8.495, 0.0], [-5.046, 8.495, 0.0], [0.0, 0.0, 51.2]], "symbols": "Ca Ca Ca N N N V V N N N Ca Ca Ca Ca Ca Ca N N N V V N N N Ca Ca Ca Ca Ca Ca N N N V V N N N Ca Ca Ca Ca Ca Ca N N N V V N N N Ca Ca Ca Ca Ca Ca N N N V V N N N Ca Ca Ca Ca Ca Ca N N N V V N N N Ca Ca Ca Ca Ca Ca N N N V V N N N Ca Ca Ca Ca Ca Ca N N N V V N N N Ca Ca Ca Ca Ca Ca N N N V V N N N Ca Ca Ca Ca Ca Ca N N N V V N N N Ca Ca Ca O O Mo Mo O O O O Mo Mo O O O O Mo Mo O O O O Mo Mo O O O O Mo Mo O O O O Mo Mo O O O O Mo Mo O O O O Mo Mo O O O O Mo Mo O O O O Mo Mo O O O O Mo Mo O O O O Mo Mo O O O O Mo Mo O O O O Mo Mo O O O O Mo Mo O O", "substrate_atoms": 140, "positions_from_the_learned_potential_A": [[1.26, 4.25, 6.75], [-1.26, 10.41, 7.04], [3.79, 6.57, 7.04], [1.25, 6.8, 7.12], [-3.79, 10.18, 7.12], [-1.27, 12.74, 7.1], [-3.78, 8.49, 7.77], [-1.26, 12.74, 8.89], [-3.79, 8.49, 9.58], [-1.26, 14.4, 9.6], [-1.26, 11.08, 9.6], [1.26, 2.42, 9.67], [1.26, 6.07, 9.67], [-1.26, 8.49, 9.76], [-3.78, 8.5, 11.97], [-1.26, 14.56, 12.05], [-1.26, 10.93, 12.05], [1.26, 2.6, 12.14], [1.26, 5.89, 12.14], [-1.26, 8.5, 12.16], [1.26, 4.25, 12.89], [-1.26, 8.5, 13.98], [1.26, 4.25, 14.7], [-1.26, 10.14, 14.73], [3.78, 6.85, 14.73], [1.26, 6.68, 14.82], [-3.78, 10.31, 14.82], [-1.26, 12.74, 14.89], [1.26, 4.25, 17.13], [-1.26, 10.31, 17.2], [3.78, 6.68, 17.2], [1.26, 6.85, 17.3], [-3.78, 10.14, 17.3], [-1.26, 12.74, 17.32], [-3.78, 8.5, 18.05], [-1.26, 12.74, 19.14], [-3.78, 8.5, 19.86], [-1.26, 14.39, 19.89], [-1.26, 11.1, 19.89], [1.26, 2.43, 19.98], [1.26, 6.06, 19.98], [-1.26, 8.5, 20.05], [-3.78, 8.5, 22.29], [-1.26, 14.56, 22.36], [-1.26, 10.93, 22.36], [1.26, 2.6, 22.45], [1.26, 5.89, 22.45], [-1.26, 8.5, 22.48], [1.26, 4.25, 23.2], [-1.26, 8.5, 24.29], [1.26, 4.25, 25.02], [-1.26, 10.14, 25.04], [3.78, 6.85, 25.04], [1.26, 6.68, 25.14], [-3.78, 10.31, 25.14], [-1.26, 12.74, 25.21], [1.25, 4.23, 27.46], [-1.26, 10.31, 27.56], [3.78, 6.66, 27.56], [1.25, 6.87, 27.52], [-3.78, 10.11, 27.55], [-1.29, 12.72, 27.56], [-3.81, 8.47, 28.31], [-1.27, 12.72, 29.35], [-4.07, 8.43, 30.04], [-1.28, 14.39, 29.93], [-1.09, 11.08, 30.0], [1.12, 2.25, 30.53], [1.24, 6.24, 30.34], [-1.17, 8.66, 30.66], [1.26, 12.74, 6.75], [3.78, 10.41, 7.04], [-1.26, 6.57, 7.04], [-3.8, 6.8, 7.12], [1.26, 10.18, 7.12], [-1.27, 4.24, 7.1], [1.27, 8.49, 7.77], [-1.26, 4.24, 8.89], [1.26, 8.49, 9.58], [-1.26, 5.91, 9.6], [-1.26, 2.59, 9.6], [1.26, 10.91, 9.67], [1.26, 14.57, 9.67], [3.79, 8.49, 9.76], [1.26, 8.5, 11.97], [-1.26, 6.06, 12.05], [-1.26, 2.43, 12.05], [1.26, 11.1, 12.14], [1.26, 14.39, 12.14], [3.78, 8.5, 12.16], [1.26, 12.74, 12.89], [3.78, 8.5, 13.98], [1.26, 12.74, 14.7], [3.78, 10.14, 14.73], [-1.26, 6.85, 14.73], [-3.78, 6.68, 14.82], [1.26, 10.31, 14.82], [-1.26, 4.25, 14.89], [1.26, 12.74, 17.13], [3.78, 10.31, 17.2], [-1.26, 6.68, 17.2], [-3.78, 6.85, 17.3], [1.26, 10.14, 17.3], [-1.26, 4.25, 17.32], [1.26, 8.5, 18.05], [-1.26, 4.25, 19.14], [1.26, 8.5, 19.86], [-1.26, 5.89, 19.89], [-1.26, 2.6, 19.89], [1.26, 10.93, 19.98], [1.26, 14.56, 19.98], [3.78, 8.5, 20.05], [1.26, 8.5, 22.29], [-1.26, 6.06, 22.36], [-1.26, 2.43, 22.36], [1.26, 11.1, 22.45], [1.26, 14.39, 22.45], [3.78, 8.5, 22.48], [1.26, 12.74, 23.2], [3.78, 8.5, 24.29], [1.26, 12.74, 25.02], [3.78, 10.14, 25.04], [-1.26, 6.85, 25.04], [-3.78, 6.68, 25.14], [1.26, 10.31, 25.14], [-1.26, 4.25, 25.21], [1.26, 12.76, 27.46], [3.79, 10.34, 27.6], [-1.26, 6.7, 27.57], [-3.78, 6.86, 27.5], [1.27, 10.17, 27.49], [-1.25, 4.29, 27.57], [1.29, 8.54, 28.23], [-1.26, 4.29, 29.37], [1.37, 8.56, 29.97], [-1.23, 5.96, 30.04], [-1.3, 2.62, 29.94], [1.36, 10.87, 30.43], [1.23, 14.63, 30.58], [3.7, 8.27, 30.69], [-2.62, 9.38, 44.45], [-0.41, 1.9, 44.08], [1.28, 12.98, 43.14], [-1.53, 3.05, 43.02], [0.34, 14.67, 42.25], [3.01, 7.62, 42.15], [-4.57, 9.02, 41.88], [2.79, 10.33, 41.8], [-4.11, 7.42, 40.79], [3.84, 8.79, 40.73], [-3.07, 5.86, 39.84], [-0.74, 15.66, 39.72], [-3.24, 8.59, 39.51], [-0.56, 1.62, 39.42], [1.33, 13.05, 38.47], [-1.6, 3.15, 38.39], [0.29, 14.57, 37.46], [2.98, 7.62, 37.36], [-4.56, 9.02, 37.15], [2.81, 10.34, 37.04], [-4.13, 7.38, 36.16], [3.85, 8.79, 36.09], [-3.04, 5.85, 35.06], [-0.74, 15.68, 34.98], [-3.34, 8.52, 34.67], [-0.59, 1.59, 34.65], [1.28, 13.13, 33.84], [-1.58, 3.2, 33.7], [0.23, 14.35, 32.67], [2.4, 6.98, 32.33], [2.42, 12.21, 44.45], [-0.41, 13.23, 44.08], [1.28, 7.32, 43.14], [-1.53, 14.38, 43.02], [0.34, 9.0, 42.25], [-2.03, 10.45, 42.15], [0.47, 11.85, 41.88], [-2.25, 13.16, 41.8], [0.93, 10.25, 40.79], [-1.2, 11.62, 40.73], [1.97, 8.69, 39.84], [-0.74, 9.99, 39.72], [1.8, 11.42, 39.51], [-0.56, 12.95, 39.42], [1.33, 7.38, 38.47], [3.45, 5.98, 38.39], [0.3, 8.92, 37.45], [-2.07, 10.45, 37.34], [0.47, 11.88, 37.15], [-2.25, 13.19, 37.0], [0.94, 10.25, 36.15], [-1.2, 11.64, 36.08], [1.98, 8.72, 35.06], [-0.71, 10.05, 34.97], [1.77, 11.39, 34.69], [-0.58, 12.91, 34.61], [1.26, 7.5, 33.88], [3.52, 6.07, 33.73], [0.03, 8.49, 32.65], [-2.65, 9.65, 32.37], [2.42, 6.54, 44.45], [-0.41, 7.56, 44.08], [-3.77, 10.15, 43.14], [-1.53, 8.72, 43.02], [0.34, 3.34, 42.25], [-2.03, 4.79, 42.15], [0.47, 6.19, 41.88], [-2.25, 7.5, 41.8], [0.93, 4.59, 40.79], [-1.2, 5.95, 40.73], [-3.07, 11.52, 39.84], [-0.74, 4.33, 39.72], [1.8, 5.76, 39.51], [-0.56, 7.29, 39.42], [-3.72, 10.22, 38.47], [-1.6, 8.81, 38.39], [0.29, 3.25, 37.44], [-2.07, 4.77, 37.35], [0.49, 6.19, 37.15], [-2.25, 7.5, 37.03], [0.92, 4.57, 36.12], [-1.2, 5.94, 36.08], [-3.06, 11.53, 35.05], [-0.74, 4.36, 34.91], [1.73, 5.73, 34.61], [-0.58, 7.27, 34.72], [-3.77, 10.29, 33.88], [-1.58, 8.86, 33.85], [0.18, 2.82, 32.62], [2.17, 12.33, 32.3]], "relaxed_positions_A": [[1.26, 4.25, 6.75], [-1.26, 10.41, 7.04], [3.79, 6.57, 7.04], [1.25, 6.8, 7.12], [-3.79, 10.18, 7.12], [-1.27, 12.74, 7.1], [-3.78, 8.49, 7.77], [-1.26, 12.74, 8.89], [-3.79, 8.49, 9.58], [-1.26, 14.4, 9.6], [-1.26, 11.08, 9.6], [1.26, 2.42, 9.67], [1.26, 6.07, 9.67], [-1.26, 8.49, 9.76], [-3.78, 8.5, 11.97], [-1.26, 14.56, 12.05], [-1.26, 10.93, 12.05], [1.26, 2.6, 12.14], [1.26, 5.89, 12.14], [-1.26, 8.5, 12.16], [1.26, 4.25, 12.89], [-1.26, 8.5, 13.98], [1.26, 4.25, 14.7], [-1.26, 10.14, 14.73], [3.78, 6.85, 14.73], [1.26, 6.68, 14.82], [-3.78, 10.31, 14.82], [-1.26, 12.74, 14.89], [1.26, 4.25, 17.13], [-1.26, 10.31, 17.2], [3.78, 6.68, 17.2], [1.26, 6.85, 17.3], [-3.78, 10.14, 17.3], [-1.26, 12.74, 17.32], [-3.78, 8.5, 18.05], [-1.26, 12.74, 19.14], [-3.78, 8.5, 19.86], [-1.26, 14.39, 19.89], [-1.26, 11.1, 19.89], [1.26, 2.43, 19.98], [1.26, 6.06, 19.98], [-1.26, 8.5, 20.05], [-3.78, 8.5, 22.29], [-1.26, 14.56, 22.36], [-1.26, 10.93, 22.36], [1.26, 2.6, 22.45], [1.26, 5.89, 22.45], [-1.26, 8.5, 22.48], [1.26, 4.25, 23.2], [-1.26, 8.5, 24.29], [1.26, 4.25, 25.02], [-1.26, 10.14, 25.04], [3.78, 6.85, 25.04], [1.26, 6.68, 25.14], [-3.78, 10.31, 25.14], [-1.26, 12.74, 25.21], [1.25, 4.25, 27.46], [-1.26, 10.33, 27.55], [3.78, 6.66, 27.57], [1.26, 6.88, 27.56], [-3.78, 10.1, 27.59], [-1.29, 12.73, 27.58], [-3.8, 8.46, 28.35], [-1.29, 12.73, 29.39], [-3.97, 8.42, 30.11], [-1.29, 14.4, 29.99], [-1.09, 11.1, 30.08], [1.17, 2.25, 30.54], [1.24, 6.29, 30.42], [-1.24, 8.67, 30.65], [1.26, 12.74, 6.75], [3.78, 10.41, 7.04], [-1.26, 6.57, 7.04], [-3.8, 6.8, 7.12], [1.26, 10.18, 7.12], [-1.27, 4.24, 7.1], [1.27, 8.49, 7.77], [-1.26, 4.24, 8.89], [1.26, 8.49, 9.58], [-1.26, 5.91, 9.6], [-1.26, 2.59, 9.6], [1.26, 10.91, 9.67], [1.26, 14.57, 9.67], [3.79, 8.49, 9.76], [1.26, 8.5, 11.97], [-1.26, 6.06, 12.05], [-1.26, 2.43, 12.05], [1.26, 11.1, 12.14], [1.26, 14.39, 12.14], [3.78, 8.5, 12.16], [1.26, 12.74, 12.89], [3.78, 8.5, 13.98], [1.26, 12.74, 14.7], [3.78, 10.14, 14.73], [-1.26, 6.85, 14.73], [-3.78, 6.68, 14.82], [1.26, 10.31, 14.82], [-1.26, 4.25, 14.89], [1.26, 12.74, 17.13], [3.78, 10.31, 17.2], [-1.26, 6.68, 17.2], [-3.78, 6.85, 17.3], [1.26, 10.14, 17.3], [-1.26, 4.25, 17.32], [1.26, 8.5, 18.05], [-1.26, 4.25, 19.14], [1.26, 8.5, 19.86], [-1.26, 5.89, 19.89], [-1.26, 2.6, 19.89], [1.26, 10.93, 19.98], [1.26, 14.56, 19.98], [3.78, 8.5, 20.05], [1.26, 8.5, 22.29], [-1.26, 6.06, 22.36], [-1.26, 2.43, 22.36], [1.26, 11.1, 22.45], [1.26, 14.39, 22.45], [3.78, 8.5, 22.48], [1.26, 12.74, 23.2], [3.78, 8.5, 24.29], [1.26, 12.74, 25.02], [3.78, 10.14, 25.04], [-1.26, 6.85, 25.04], [-3.78, 6.68, 25.14], [1.26, 10.31, 25.14], [-1.26, 4.25, 25.21], [1.26, 12.74, 27.46], [3.79, 10.34, 27.62], [-1.26, 6.69, 27.58], [-3.79, 6.86, 27.54], [1.27, 10.17, 27.5], [-1.24, 4.28, 27.6], [1.27, 8.54, 28.28], [-1.24, 4.29, 29.41], [1.44, 8.58, 30.02], [-1.24, 5.95, 30.09], [-1.31, 2.62, 29.99], [1.37, 10.87, 30.51], [1.27, 14.6, 30.56], [3.74, 8.26, 30.77], [-2.62, 9.37, 44.51], [-0.41, 1.9, 44.15], [1.28, 12.98, 43.2], [-1.52, 3.05, 43.08], [0.34, 14.66, 42.31], [3.02, 7.62, 42.22], [-4.57, 9.02, 41.95], [2.8, 10.33, 41.86], [-4.11, 7.42, 40.85], [3.85, 8.78, 40.79], [-3.07, 5.85, 39.91], [-0.73, 15.66, 39.78], [-3.24, 8.59, 39.57], [-0.55, 1.62, 39.48], [1.33, 13.05, 38.54], [-1.59, 3.15, 38.45], [0.29, 14.59, 37.52], [2.99, 7.62, 37.44], [-4.56, 9.04, 37.18], [2.82, 10.35, 37.05], [-4.11, 7.4, 36.21], [3.85, 8.74, 36.15], [-3.1, 5.83, 35.12], [-0.73, 15.61, 35.06], [-3.32, 8.5, 34.64], [-0.64, 1.43, 34.61], [1.22, 13.12, 33.9], [-1.46, 3.09, 33.78], [0.21, 14.2, 32.6], [2.47, 7.01, 32.48], [2.43, 12.21, 44.51], [-0.41, 13.23, 44.15], [1.28, 7.32, 43.2], [-1.52, 14.38, 43.08], [0.34, 9.0, 42.31], [-2.03, 10.45, 42.22], [0.48, 11.85, 41.95], [-2.25, 13.16, 41.86], [0.94, 10.25, 40.85], [-1.2, 11.62, 40.79], [1.98, 8.69, 39.91], [-0.73, 9.99, 39.78], [1.81, 11.42, 39.57], [-0.55, 12.95, 39.48], [1.33, 7.38, 38.54], [3.45, 5.98, 38.45], [0.3, 8.94, 37.52], [-2.05, 10.46, 37.44], [0.49, 11.89, 37.18], [-2.22, 13.2, 37.03], [0.94, 10.26, 36.2], [-1.19, 11.59, 36.14], [1.92, 8.68, 35.12], [-0.71, 9.98, 35.05], [1.76, 11.34, 34.63], [-0.61, 12.75, 34.56], [1.17, 7.49, 33.91], [3.62, 5.97, 33.8], [-0.03, 8.31, 32.56], [-2.57, 9.68, 32.53], [2.43, 6.54, 44.51], [-0.41, 7.56, 44.15], [-3.77, 10.15, 43.2], [-1.52, 8.71, 43.08], [0.34, 3.34, 42.31], [-2.03, 4.79, 42.22], [0.48, 6.19, 41.95], [-2.25, 7.5, 41.86], [0.94, 4.59, 40.85], [-1.2, 5.95, 40.79], [-3.07, 11.52, 39.91], [-0.73, 4.33, 39.78], [1.81, 5.75, 39.57], [-0.55, 7.28, 39.48], [-3.71, 10.21, 38.54], [-1.59, 8.81, 38.45], [0.3, 3.27, 37.5], [-2.06, 4.79, 37.44], [0.5, 6.21, 37.16], [-2.23, 7.52, 37.05], [0.93, 4.58, 36.17], [-1.19, 5.88, 36.14], [-3.1, 11.52, 35.1], [-0.72, 4.28, 35.01], [1.73, 5.71, 34.55], [-0.64, 7.06, 34.61], [-3.84, 10.27, 33.94], [-1.45, 8.76, 33.9], [0.1, 2.61, 32.55], [2.28, 12.4, 32.45]], "largest_force_eV_per_A": 0.062}, "notes_on_the_results": {"warnings": ["The Fermi level has reached r²SCAN's own valence band, whose carriers hold it back, so the barriers are less sure. The edges are read just behind the relaxed atoms."]}, "run_times": ["structure search with the learned potential PET-MAD and D3 (230 atoms): 415 s on 16 vCPUs (Intel Xeon).", "r²SCAN+rVV10 potentials and edges of a bulk crystal in our DFT code (14 atoms): 5 s on 16 vCPUs (AMD EPYC).", "HSE06 band edges of a bulk crystal in our DFT code (14 atoms): 10 s on 16 vCPUs (AMD EPYC).", "r²SCAN+rVV10 relaxation of a slab in our DFT code, 3 runs (90 to 230 atoms): 121 to 2,546 s each on 16 vCPUs (AMD EPYC, Intel Xeon).", "r²SCAN+rVV10 single point of a slab in our DFT code (230 atoms): 390 s on 60 vCPUs (Intel Xeon).", "r²SCAN+rVV10 single point of a slab in our DFT code, 2 runs (90 to 140 atoms): 100 to 245 s each on 16 vCPUs (AMD EPYC)."]}